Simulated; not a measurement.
{"subject": "Segregation of H to the Σ7 (21-30)[0001] symmetric tilt boundary of Ru (hcp)", "series": ["Guests at the Σ7 (21-30)[0001] symmetric tilt boundary of Ru (hcp), in which the guest changes", "H at the grain boundaries of Ru (hcp), in which the boundary changes", "H at the Σ7 (21-30)[0001] symmetric tilt boundary of hcp metals, in which the host changes"], "method": "Plane-wave PAW r²SCAN in our DFT code, at a cutoff of 510 eV, with no spin–orbit coupling, zero-point energy or entropy. The periodic cell has 108 sites and one guest for every 0.61 nm² of the boundary, 8.3 Å from its images. Its size is fixed, and its second boundary, whose atoms are held, is 12.2 Å away. The learned potential PET-MAD proposed forms at the boundary from 80 starts. r²SCAN relaxed 9 of those forms, mostly the likeliest to be lowest. The perfect crystal, in a cell of 96 sites, was searched likewise. The starts had the guest both on sites and in holes, and an atom that it replaces goes to the perfect crystal. A guest beside a vacancy wasn't tried, and a large one may lie lower there. Relaxations ran to 0.015 eV/Å, looser than the program's default, on 6 k-points with a Gaussian smearing of 0.25 eV. Each energy is a single point on 39 k-points, at a smearing of 0.15 eV, with a search for lower electronic states, extrapolated to no smearing. In those the program solves a few k-points and interpolates to the rest, which isn't its default, and the search's trials take a coarser mesh. The other cells' meshes are about as dense. The other methods are such single points on r²SCAN's lowest structures, scaled to their own volume of Ru: PBEsol (480 eV, lengths × 0.9954) and RPBE (480 eV, lengths × 1.0116). Neighbours are an element's atoms up to 1.25 times as far as its nearest. A segregation energy is a form's energy less that of the guest's lowest form in the perfect crystal, so a negative one means that the boundary binds it. Whether the guest would dissolve or precipitate isn't tested.", "known_errors": "In our tests on 14 cases in metals, twice the area moved the lowest segregation energy by 0.04 eV on average (6% of the mean size, and at most 0.20 eV), and the change in the work of separation by 0.05 eV on average (5% of the mean size, and at most 0.39 eV). Harder searches on other potentials found a form over 0.05 eV lower, in the bulk or at the boundary, in none of 40 random cases, and on the faces in 1 of 40.", "lab_check": "This sort missed its lab check, of segregation energies in metals. Differences between guests' enthalpies in one metal were off by 0.43 eV, or 139% of their measured size. The median of three of our higher-energy boundaries stood for a polycrystal. Ours is the lowest site's energy at 0 K, while a measurement is made hot, and averages over many sites.", "clean_boundary": {"method": "r²SCAN", "crystal": "hcp", "sigma": 7, "disorientation_deg": 21.79, "energy_J_m2": 1.841, "excess_volume_A": 0.29, "work_of_separation_J_m2": 5.22, "roomiest_hole_radius_A": 2.02, "roomiest_hole_radius_in_the_bulk_A": 1.89, "repeat_in_coincidence_cells": 1, "found_by": "A search of 1,330 trials on interatomic potentials, ranked by the learned PET-MAD, varied the grains' slide, the boundary's number of atoms and its repeat, at the crystal's composition. r²SCAN relaxed the lowest candidates, and this is the lowest of those that ended soundly, or the simplest that ties with it."}, "in_the_perfect_crystal": [{"form": "interstitial", "r²SCAN": {"nearest_site_of_the_clean_cell_A": 1.89, "guest_to_neighbours_A": {"Ru": [1.93, 1.93, 1.93, 1.93, 1.93, 1.93]}, "guest_Voronoi_volume_A3": 7.2, "largest_move_of_the_host_A": 0.04, "guest_Bader_charge_e": -0.23}}, {"form": "interstitial", "r²SCAN": {"nearest_site_of_the_clean_cell_A": 1.63, "guest_to_neighbours_A": {"Ru": [1.73, 1.73, 1.74, 1.74]}, "guest_Voronoi_volume_A3": 8.0, "largest_move_of_the_host_A": 0.1, "guest_Bader_charge_e": -0.28, "above_the_lowest_eV": 0.48}}], "at_the_boundary": [{"form": "interstitial, 0.6 Å from the plane", "such_places_per_nm2": 6.56, "r²SCAN": {"nearest_site_of_the_clean_cell_A": 1.84, "guest_to_neighbours_A": {"Ru": [1.88, 1.94, 1.96, 2.03, 2.18, 2.32]}, "guest_Voronoi_volume_A3": 8.9, "largest_move_of_the_host_A": 0.06, "guest_Bader_charge_e": -0.22, "segregation_energy_eV": -0.31}}, {"form": "interstitial, 0.7 Å from the plane", "such_places_per_nm2": 3.28, "r²SCAN": {"nearest_site_of_the_clean_cell_A": 1.77, "guest_to_neighbours_A": {"Ru": [1.83, 1.86, 1.96, 2.05]}, "guest_Voronoi_volume_A3": 9.8, "largest_move_of_the_host_A": 0.07, "guest_Bader_charge_e": -0.24, "segregation_energy_eV": -0.3}}, {"form": "interstitial, 0.6 Å from the plane", "such_places_per_nm2": 6.56, "r²SCAN": {"nearest_site_of_the_clean_cell_A": 1.84, "guest_to_neighbours_A": {"Ru": [1.88, 1.89, 1.95, 2.11, 2.15]}, "guest_Voronoi_volume_A3": 9.1, "largest_move_of_the_host_A": 0.07, "guest_Bader_charge_e": -0.22, "segregation_energy_eV": -0.22}}, {"form": "interstitial, 0.5 Å from the plane", "such_places_per_nm2": 3.28, "r²SCAN": {"nearest_site_of_the_clean_cell_A": 1.76, "guest_to_neighbours_A": {"Ru": [1.8, 1.97, 1.99, 2.13]}, "guest_Voronoi_volume_A3": 9.4, "largest_move_of_the_host_A": 0.04, "guest_Bader_charge_e": -0.19, "segregation_energy_eV": -0.18}}, {"form": "interstitial, 2.3 Å from the plane", "such_places_per_nm2": 6.56, "r²SCAN": {"nearest_site_of_the_clean_cell_A": 1.88, "guest_to_neighbours_A": {"Ru": [1.91, 1.94, 1.94, 1.95, 1.98, 2.02]}, "guest_Voronoi_volume_A3": 7.5, "largest_move_of_the_host_A": 0.06, "guest_Bader_charge_e": -0.23, "segregation_energy_eV": -0.09}}, {"form": "interstitial, 2.0 Å from the plane", "such_places_per_nm2": 6.56, "r²SCAN": {"nearest_site_of_the_clean_cell_A": 1.26, "guest_to_neighbours_A": {"Ru": [1.86, 1.89, 1.99, 2.11]}, "guest_Voronoi_volume_A3": 9.6, "largest_move_of_the_host_A": 0.68, "guest_Bader_charge_e": -0.22, "segregation_energy_eV": -0.09}}], "lowest_form": {"segregation_energy_eV": {"r²SCAN": -0.31, "PBEsol": -0.31, "RPBE": -0.27}, "agreement": "The methods agree on the sign. In r²SCAN, PBEsol and RPBE the boundary binds the guest. They span 0.04 eV, or 13% of the largest.", "second_code": "On the same structures and the relaxations' k-points, VASP's r²SCAN differs from our DFT code's by +0.004 eV, or 1.3% of the value."}, "cohesion": {"method": "The cell is parted at the weakest cut that was found for the clean boundary (others may be as weak) by 13 Å of vacuum, with a dipole correction, and relaxed. The change in the work of separation is the guest's energy on the faces less that in its lowest form at the boundary (Rice and Wang's measure), so a positive one strengthens it and a negative one embrittles it. This is ideal brittle parting, with no plasticity, and it matters only as far as the guest gathers there. r²SCAN relaxed 4 of the potential's forms on the faces. Places that would also send a loosely bound Ru atom of the face to the perfect crystal aren't counted.", "lab_check": "This sort passed its lab check, of the sign of a guest's effect on cohesion in metals. Most of those measurements are loose, and the size of the change is unchecked.", "doubts": ["Some of these results are doubtful; see the notes after them."], "with_the_guest_in_its_lowest_form_on_or_just_under_either_face": {"form": "added, 0.8 Å beyond the outermost plane of a face", "r²SCAN": {"guest_to_neighbours_A": {"Ru": [1.78, 1.81]}, "largest_move_of_the_host_A": 0.04, "guest_Bader_charge_e": -0.27, "change_in_work_function_eV": 0.11, "segregation_energy_eV": -0.9}, "change_in_work_of_separation_eV_per_guest": {"r²SCAN": -0.59, "PBEsol": -0.53, "RPBE": -0.58}, "at_this_coverage": {"r²SCAN": {"J_m2": -0.15, "percent_of_the_clean_work": -3.0}}, "agreement": "The methods agree on the sign. In r²SCAN, PBEsol and RPBE it lowers the work of separation of the boundary. They span 0.06 eV, or 10% of the largest."}, "with_the_guest_left_where_that_cut_finds_it": {"form": "added, 0.6 Å beyond the outermost plane of a face", "r²SCAN": {"guest_to_neighbours_A": {"Ru": [1.8, 1.81]}, "largest_move_of_the_host_A": 0.04, "guest_Bader_charge_e": -0.29, "change_in_work_function_eV": 0.1, "segregation_energy_eV": -0.85}, "change_in_work_of_separation_eV_per_guest": {"r²SCAN": -0.54, "PBEsol": -0.46, "RPBE": -0.52}, "at_this_coverage": {"r²SCAN": {"J_m2": -0.14, "percent_of_the_clean_work": -2.7}}, "agreement": "The methods agree on the sign. In r²SCAN, PBEsol and RPBE it lowers the work of this parting, which isn't the easiest. They span 0.08 eV, or 15% of the largest."}, "notes_on_the_results": {"doubts": ["In r²SCAN, PBEsol and RPBE, on the faces, the cell without the guest is magnetic, which may be an artefact."]}}, "structure": {"about": "The lowest form at the boundary, relaxed in r²SCAN, in Å, from the guest outwards. The boundary is normal to z.", "cell": [[4.262, 7.154, 0.0], [-4.262, 7.154, 0.0], [0.0, 0.0, 24.483]], "atoms": "H 0.00 0.00 0.00; Ru -1.28 -1.31 0.41; Ru 0.89 1.72 0.02; Ru 0.89 -0.46 -1.69; Ru 0.89 -0.30 1.80; Ru -1.27 1.05 -1.42; Ru -1.27 1.21 1.52; Ru 0.88 -2.82 -1.18; Ru 0.88 -2.84 1.20; Ru 3.03 -1.29 0.42; Ru 3.01 1.03 -1.40; Ru 0.88 2.12 -2.67; Ru -1.25 3.30 -0.02; Ru 3.01 1.20 1.51; Ru -1.26 -0.84 3.27; Ru 0.88 2.22 2.74; Ru -1.26 -0.96 -3.28; Ru -3.39 -0.44 -1.65; Ru -3.39 -0.30 1.78; Ru -1.24 -3.87 -0.01; Ru -1.25 -3.38 2.55; Ru 0.88 -2.36 3.72; Ru -1.25 -3.48 -2.55; Ru 0.88 0.09 -4.43; Ru 3.01 -0.84 3.27; Ru 0.88 -2.47 -3.71; Ru 0.86 4.30 1.21; Ru 3.01 -0.95 -3.27; Ru 0.88 0.17 4.47; Ru 0.88 4.35 -1.18; Ru -1.25 1.62 -4.15; Ru -1.25 3.67 -2.55; Ru -1.25 1.71 4.21; Ru -1.26 3.77 2.56; Ru 3.01 1.62 -4.15; Ru 3.01 1.71 4.21; Ru 0.88 -5.46 0.02; Ru -3.38 0.09 -4.42; Ru -3.39 0.17 4.47; Ru 0.88 -4.93 2.73; Ru 0.88 -5.04 -2.67; Ru 0.88 4.68 -3.71; Ru -1.25 -0.44 -5.90; Ru -1.25 -2.88 5.17; Ru 0.88 2.64 -5.38; Ru -1.25 -2.99 -5.15; Ru -1.25 -0.34 5.95; Ru 0.88 4.80 3.71; Ru 0.88 2.74 5.42; Ru 3.01 -0.44 -5.90; Ru 0.88 -1.96 -6.30; Ru 3.01 -0.34 5.95; Ru 0.88 -1.86 6.35; Ru -1.25 4.17 -5.15; Ru -1.25 4.28 5.17; Ru 0.88 -4.41 5.42; Ru 0.88 -4.52 -5.38; Ru 0.88 0.57 -7.08; Ru 0.88 0.68 7.10; Ru -1.25 2.11 -6.83; Ru -1.25 2.22 6.88; Ru -3.38 0.57 -7.08; Ru -3.38 0.68 7.10; Ru 0.88 5.19 -6.30; Ru -1.25 -2.47 -7.79; Ru -1.25 -2.39 7.83; Ru 0.88 5.29 6.35; Ru -1.25 -4.94 6.87; Ru -1.25 -5.05 -6.83; Ru -1.25 0.05 -8.53; Ru -1.25 0.17 8.53; Ru 0.88 3.14 -8.05; Ru 0.88 3.23 8.10; Ru 0.88 -4.01 -8.05; Ru 0.88 -3.92 8.10; Ru 3.01 0.05 -8.53; Ru 3.01 0.17 8.53; Ru 0.88 -1.35 8.98; Ru 0.88 -1.46 -8.99; Ru -1.25 4.68 -7.79; Ru -1.25 4.76 7.83; Ru -3.38 -1.35 8.98; Ru -3.38 -1.46 -8.99; Ru 0.88 1.08 -9.69; Ru 0.88 1.17 9.70; Ru -1.25 2.63 -9.52; Ru -1.25 2.75 9.59; Ru -3.38 1.08 -9.69; Ru -3.38 1.17 9.70; Ru -1.25 -4.52 -9.52; Ru -1.25 -4.41 9.59; Ru -1.25 -2.01 -10.48; Ru -1.25 -1.86 10.61; Ru 3.01 -2.01 -10.48; Ru -1.25 0.53 -11.04; Ru -1.25 0.50 11.06; Ru 3.01 -1.86 10.61; Ru 0.88 -3.49 -10.75; Ru 0.88 3.66 -10.75; Ru 0.88 -3.32 10.86; Ru 3.01 0.53 -11.04; Ru 3.01 0.50 11.06; Ru 0.88 3.83 10.86; Ru 0.88 -1.02 -11.83; Ru -3.38 -1.02 -11.83; Ru 0.88 1.56 12.23; Ru -1.25 3.16 -12.22; Ru -1.25 -4.00 -12.22; Ru 0.88 -5.60 12.23"}, "run_times": ["relaxations with the learned potential PET-MAD, which propose the guest's sites, 3 runs (96 to 108 atoms): 67 to 280 s each on 16 vCPUs (AMD EPYC).", "r²SCAN relaxation in our DFT code, 16 runs (96 to 109 atoms): 80 to 762 s each on 8 vCPUs (AMD EPYC, Intel Xeon).", "r²SCAN single point, with a search for lower electronic states, in our DFT code, 3 runs (96 to 97 atoms): 664 to 956 s each on 8 vCPUs (AMD EPYC).", "PBEsol stresses of the perfect crystal, for its lattice, in our DFT code (2 atoms): 13 s on 16 vCPUs (AMD EPYC).", "PBEsol single point, with a search for lower electronic states, in our DFT code, 2 runs (96 to 97 atoms): 562 to 578 s each on 8 vCPUs (AMD EPYC).", "RPBE stresses of the perfect crystal, for its lattice, in our DFT code (2 atoms): 13 s on 16 vCPUs (AMD EPYC).", "RPBE single point, with a search for lower electronic states, in our DFT code, 2 runs (96 to 97 atoms): 537 to 588 s each on 8 vCPUs (AMD EPYC, Intel Xeon).", "r²SCAN single point, with a search for lower electronic states, in our DFT code, 6 runs (108 to 109 atoms): 37 to 149 s each on one H200.", "r²SCAN single point, with a search for lower electronic states, in our DFT code, 5 runs (109 atoms): 41 to 160 s each on one H100.", "PBEsol single point, with a search for lower electronic states, in our DFT code, 2 runs (108 to 109 atoms): 21 to 22 s each on one H200.", "RPBE single point, with a search for lower electronic states, in our DFT code, 3 runs (108 to 109 atoms): 23 to 70 s each on one H200.", "r²SCAN relaxation in our DFT code, 6 runs (107 to 109 atoms): 507 to 4,129 s each on 16 vCPUs (AMD EPYC, Intel Xeon).", "r²SCAN relaxation in our DFT code, 2 runs (107 to 108 atoms): 26 to 29 s each on one H100.", "PBEsol single point, with a search for lower electronic states, in our DFT code, 3 runs (108 to 109 atoms): 65 to 66 s each on one H100.", "RPBE single point, with a search for lower electronic states, in our DFT code, 2 runs (109 atoms): 74 s each on one H100."]}